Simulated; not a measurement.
{"formula": "La3GeS2", "space_group": "P-3m1", "property": "Bader charges", "method": {"name": "r²SCAN+rVV10, with Bader's analysis of the density", "program": "our DFT code", "known_error": "In our tests on over 100 crystals, our DFT code's and VASP's mean charges of an element differed by 0.01 e in the median, and by about 0.3 e at most, in perchlorates, where our DFT code's match a calculation with all the electrons."}, "notes": ["Sites are numbered by element in the order of the structure's list, and are given only where an element's atoms differ by 0.05 e or more.", "A Bader charge is not an oxidation state: in a salt it's usually smaller, and in an alloy it also counts how the atoms share the space.", "Our own script averages the atoms' charges, and gives any maximum of the density on a bond between two like atoms of a non-metal or metalloid to those atoms.", "Electrons between the atoms, as in an electride, count as an atom's unless the density has a maximum there."], "caution": "The crystal's structure or ground state is in some doubt; see the notes after the results.", "values": {"mean_charges_e": {"La": 1.6, "Ge": -1.81, "S": -1.49}, "charges_of_unlike_sites_e": {"La1": 1.71, "La2": 1.54}, "mean_basin_volumes_Å3": {"La": 23.2, "Ge": 34.6, "S": 29.7}}, "structure": {"cell": {"a": 4.283, "c": 10.299}, "sites": [["La", "1a", 0, 0, 0], ["La", "2d", "1/3", "2/3", 0.3332], ["Ge", "1b", 0, 0, 0.5], ["S", "2d", "1/3", "2/3", 0.8427]], "relaxed_in": "r²SCAN+rVV10", "starting_structure": "a guess, made by putting other elements into another crystal's structure, and relaxing or resizing it with learned potentials"}, "ground_state": {"method": "r²SCAN+rVV10", "program": "our DFT code", "energy_above_hull_meV_per_atom": 57, "magnetic_order": "none"}, "notes_on_the_results": {"notes": ["The remaining notes are on the crystal's structure and ground state.", "The crystal lies 57 meV per atom above another structure of this formula, one built by analogy with a form of Ce₃GeS₂, in space group Immm."]}, "run_times": {"this_property": ["Our DFT code, r²SCAN+rVV10 single point with Bader charges (6 atoms, 576 k-points): 16 s on 4 vCPUs (Intel Xeon)."]}}